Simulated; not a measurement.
{"formula": "UP2Se6", "space_group": "P4_2/m", "property": "a calculation that gave no result", "of": {"calculation": "a calculation of field gradients", "settings": {"element": "P", "spin_orbit": false}}, "method": {"name": "a calculation of field gradients, for the crystal as relaxed in r²SCAN+rVV10", "program": "dft"}, "notes": ["The remaining notes are on the crystal's structure and ground state.", "A partly filled 5f shell has several states in r²SCAN, and a calculation can end in one that is up to 0.1 eV per atom above the lowest, with another gap and another ranking of the magnetic orders.", "The ground state's moments on uranium are the spins alone, without the orbital moments that spin–orbit coupling brings. The real moments on uranium, and their order, may be quite different, or they may vanish.", "r²SCAN puts the filled 5f levels of uranium too high and the empty ones too low, so the real gap may be much wider than r²SCAN's.", "The ground state's two gaps alone don't show whether spin–orbit coupling has inverted the bands.", "With spin–orbit coupling a gap in r²SCAN+rVV10 is usually too narrow, unless the bands are inverted, so it needn't be nearer the real one than the gap without.", "r²SCAN+rVV10 can choose the wrong magnetic order, or give one to a crystal that really has none."], "caution": "The crystal's structure or ground state is in some doubt; see the notes after the results.", "structure": {"cell": {"a": 7.032, "c": 10.275}, "sites": [["U", "2e", 0, 0, 0.25], ["P", "4j", 0.0579, 0.3501, 0], ["Se", "4j", 0.1952, 0.8319, 0], ["Se", "8k", 0.2265, 0.3231, 0.1768]], "relaxed_in": "r²SCAN+rVV10", "starting_structure": "a guess, made by putting other elements into another crystal's structure, and relaxing or resizing it with learned potentials"}, "ground_state": {"method": "r²SCAN+rVV10", "program": "dft", "energy_above_hull_meV_per_atom": 0, "magnetic_order": "ferromagnetic", "kind_of_order_is_decided_in_this_method": false}, "notes_on_the_results": {"notes": ["The electrons settled in another state when they were calculated again.", "The remaining notes are on the crystal's structure and ground state.", "The magnetic order is undecided, since the lowest states are too close to rank with confidence."]}, "run_times": {"this_calculation": ["r²SCAN+rVV10 single point with electric field gradients, 2 runs (18 atoms, 128 k-points, spin-polarised): 83 s to 2.0 min each on 16 vCPUs (Intel Xeon)."]}}